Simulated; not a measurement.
{"formula": "Ca2Ga", "space_group": "P-62m", "property": "orbital make-up of the electronic states", "method": {"name": "r²SCAN, with Löwdin's projections of the states", "program": "our DFT code", "known_error": "In our tests on 61 crystals, our DFT code and VASP agreed within 0.05 eV on a centre and 1 point on a share nine times in ten, but another choice of orbitals often changes a share by 10 to 60% of itself, and typically moves a centre by 0.1 eV, or by 0.3 for an early metal's d and 0.7 for a metal's p."}, "notes": ["Our DFT code projects the states on free atoms' orbitals, made orthogonal by Löwdin's method, and our own script averages over energy, so counts and shares are approximate.", "A shell's centre is the mean energy of the middle 80% of its filled states, over all its element's atoms, and its marks are the means around their 10% and 90% points. Its count includes its share of the bonds, so a formally empty shell has one too.", "Energies are from the Fermi level, and states are counted down to −17 eV. A shell may have gaps between its marks, so its centre is a mean and needn't be a level. Weight in a distant band can pull a mark far out, and the centre too.", "Densities of states are of both spins, and are converged to about 5%, except beside narrow peaks and in dips. Those at the Fermi level are averaged over about 0.1 eV, so beside a steep edge they take in its tail.", "The rest of the states lies in shells that aren't named, such as most elements' outer s, or in no orbital, as between the atoms. Most metals' empty p shells aren't projected on, so their neighbours' counts and shares take in part of that weight.", "The empty d shell of Ca is projected on for the shares, and not for the counts.", "The d shell of Ca is wide enough to take in part of the neighbours' states, so its weight at the Fermi level can be too high."], "caution": "The crystal's structure or ground state is in some doubt; see the notes after the results.", "values": {"filled_shells": {"Ga 4s": {"electrons_per_atom": 1.7, "centre_eV": -5.62, "lower_mark_eV": -6.2, "upper_mark_eV": -3.4}, "Ga 4p": {"electrons_per_atom": 3.5, "centre_eV": -0.95, "lower_mark_eV": -2.2, "upper_mark_eV": -0.1}}, "states_at_the_fermi_level_per_eV_per_atom": 0.75, "mean_states_per_eV_per_atom_in_ranges_from_the_fermi_level": {"−1.5 to 0 eV": 0.72, "−0.3 to 0 eV": 1.13, "0 to 0.3 eV": 0.38, "0 to 1.5 eV": 0.75}, "shares_at_the_fermi_level_percent": {"Ga 4p": 56, "Ca 3d": 39, "Ga 4s": 1, "the rest": 5}, "states_at_the_fermi_level_per_eV_per_atom_of_its_element": {"Ca 3d": 0.43, "Ga 4s": 0.012, "Ga 4p": 1.26}}, "structure": {"cell": {"a": 8.633, "c": 4.16}, "sites": [["Ca", "3f", 0.4046, 0, 0], ["Ca", "3g", 0.7414, 0, 0.5], ["Ga", "1a", 0, 0, 0], ["Ga", "2d", "1/3", "2/3", 0.5]], "relaxed_in": "r²SCAN", "starting_structure": "a guess, made by putting other elements into another crystal's structure, and relaxing or resizing it with learned potentials"}, "ground_state": {"method": "r²SCAN", "program": "our DFT code", "energy_above_hull_meV_per_atom": 47, "magnetic_order": "none"}, "repeats": [{"of": "the analysis of the shells", "report": ["Our own script projected VASP's r²SCAN states of our DFT code's structure on free atoms' orbitals, made orthogonal by Löwdin's method, so counts and shares are approximate.", "Filled states per atom, of the shells that this analysis covers, with their centre, and in brackets their mean energies around the 10% and the 90% mark: Ga 4s, 1.6 electrons at −5.61 eV (−6.24 to −3.36); Ga 4p, 3.5 electrons at −0.95 eV (−2.18 to −0.13).", "Energies are from the Fermi level, and states are counted down to −17 eV. A shell may have gaps between its marks, and a little weight in a distant band can pull either one far out."]}, {"of": "the analysis of the Fermi level", "report": ["Our own script projected VASP's r²SCAN states of our DFT code's structure on free atoms' orbitals, made orthogonal by Löwdin's method, so counts and shares are approximate.", "States at the Fermi level, per eV and per atom of each element: Ca 3d 0.453, Ga 4s 0.012 and Ga 4p 1.320. So the states there are 39% Ca 3d, 1% Ga 4s, 56% Ga 4p and 5% in other orbitals. The d shell of Ca is wide enough to take in part of its neighbours' states, so its share can be too high.", "All the states, of both spins, per eV and atom: 0.782 at the Fermi level. Below it they average 1.137 over 0.3 eV and 0.721 over 1.5 eV, and above it 0.367 and 0.741.", "Within 1.5 eV of the Fermi level, and averaged over about 0.1 eV, that density is highest (1.36) at +1.15 eV. It is lowest (0.24) at +0.30 eV."]}], "notes_on_the_results": {"notes": ["Within 1.5 eV of the Fermi level the density of states, per eV and atom and averaged over about 0.1 eV, is highest (1.35) at +1.15 eV. Within 1.5 eV of the Fermi level it is lowest (0.24) at +0.30 eV.", "The remaining notes are on the crystal's structure and ground state.", "Another structure of this formula, one built by analogy with a form of Ca₂In, in space group Pnma, lies 25 meV per atom below the crystal."]}, "run_times": {"this_property": ["Our DFT code, r²SCAN single point with density of states, 2 runs (9 atoms, 225 k-points, 1,296-point k-mesh for the density of states): 21 to 26 s each on 16 vCPUs (AMD EPYC).", "Of these, the runs added for the analysis of the shells (methods run: r²SCAN) used 5.6 vCPU-minutes.", "Of these, the runs added for the analysis of the Fermi level (methods run: r²SCAN) used 6.9 vCPU-minutes.", "A calculation may also rest on runs that weren't added for it."]}}